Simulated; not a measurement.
{"formula": "SrPdBi", "space_group": "P6_3/mmc", "property": "magnetic ground state among collinear orders", "method": {"name": "r²SCAN+rVV10", "program": "dft", "known_error": "On metals with no moment on V to Ni or in an f shell in our tests, it told rightly whether a magnet has a net moment or is an antiferromagnet in 4 of 7, gave moments to 7 of 18 that have no magnetic order, and made weak magnets' moments several times too large. Its competing phases and elements may have used any of our builds. Put on one zero, their energies agreed within 0.13 meV per atom in nine of ten, but about one magnetic run in fifty ended in another state."}, "notes": ["The moments are spins alone, and a site's is that within a sphere whose radius is about 0.4 of its atom's shortest bond.", "The values leave out spin–orbit coupling."], "caution": "Some of these results are doubtful; see the notes after them.", "values": {"magnetic_order": "ferromagnetic", "kind_of_order_is_decided_in_this_method": false, "net_moment_μB_per_formula_unit": 0.15, "magnetisation_T": 0.021, "site_moments_μB": {"Pd": 0.06}, "spin_polarisation_at_fermi_level_percent": -37, "list_of_orders": [{"order": "parallel spins", "energy_meV_per_magnetic_atom": 0}, {"order": "no moments", "energy_meV_per_magnetic_atom": 7.1}]}, "structure": {"cell": {"a": 4.652, "c": 9.061}, "sites": [["Sr", "2a", 0, 0, 0], ["Pd", "2c", "1/3", "2/3", 0.25], ["Bi", "2d", "1/3", "2/3", 0.75]], "relaxed_in": "r²SCAN+rVV10", "starting_structure": "a guess, made by putting other elements into another crystal's structure, and relaxing or resizing it with learned potentials"}, "ground_state": {"method": "r²SCAN+rVV10", "program": "dft", "energy_above_hull_meV_per_atom": 41}, "notes_on_the_results": {"notes": ["By their coarse meshes of k-points, the list's energies can be several meV off.", "The polarisation is averaged over about 0.1 eV, and is negative since it favours the minority spin.", "The crystal lies 41 meV per atom above another structure of this formula, one built by analogy with a form of CaPdBi, in space group Pnma.", "The magnetic order is undecided, since the lowest states are too close to rank with confidence. The values are for one of them. DFT often gives a metal weak moments that the real one lacks, so this one's may not be real.", "This is the lowest state found from six collinear starts. The list's distances and energies, per Pd, are from rougher runs with fewer k-points, on the structure relaxed from parallel spins. With the full k-points, and relaxed only where that promised a gain, the best other state lies 1.4 meV per Pd higher.", "Its states at the Fermi level have no value with spin–orbit coupling, since the ground state and the further runs with it and without it don't all have the same net moment, which may or may not be the coupling's doing."]}}